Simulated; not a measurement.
{"property": "nucleation of a metal on a surface: a small cluster, flat against heaped", "metal": "Sb", "atoms": 6, "substrate": "α-cristobalite SiO₂(101) with 2.4 OSiMe₃ and 2.4 OH per nm²", "series": ["Sb clusters on α-cristobalite SiO₂(101) with 2.4 OSiMe₃ and 2.4 OH per nm², by the number of atoms", "Clusters of 6 atoms on α-cristobalite SiO₂(101) with 2.4 OSiMe₃ and 2.4 OH per nm², by the metal", "Clusters of 6 Sb atoms, by the substrate"], "slab": "The slab was cut from the bulk crystal, with two sheets of tetrahedra. Its lowest layers are held at the bulk's places, and their cut bonds are capped with H. Its top was annealed with the learned potential PET-MAD-S 1.6, and r²SCAN+rVV10 then chose among several forms. SiMe₃ took the place of H in half of the silanols. Its cell has 160 atoms. The groups are crowded, and this is one of several ways to place them.", "method": "Plane-wave PAW DFT, with a dipole correction, a 2×2 k-mesh and 0.03 eV of Gaussian smearing, from which the energies are extrapolated to none. r²SCAN+rVV10 (cutoff 570 eV) chose the structures. PBEsol (510 eV) and rev-vdW-DF2 (510 eV) relaxed those again wherever they give a value, with no wider search. All are on r²SCAN+rVV10's lattice. HSE06+D3(BJ) (510 eV) gives single points on r²SCAN+rVV10's structures. In the DFT code each final energy had a search for lower electronic states with collinear spins, which doesn't try every magnetic order. There is no spin–orbit, zero-point or thermal term, and no vibrations were calculated. The free atom is in each method's lowest state, which needn't be the real atom's.", "search": "The learned potentials PET-MAD-S v1.6.0 and PET-OMat-S v1.0.0 (with D3) and a third one relaxed 594 random, grown and altered starts, some of them as deep as the lone adatom, and any that split or came within 4.3 Å of its periodic image was dropped. r²SCAN+rVV10 at 450 eV on a 1×1 k-mesh shifted off Γ began to relax 33 of their low structures, and went on with 10, of which 4 had the full settings. A potential also chose some of the relaxations' steps, but every structure here ends on DFT's own forces (at most 0.06 eV/Å, or 0.08 in the other relaxed methods).", "definitions": "A cluster is heaped if an atom sits on top of others, or stands over 1.2 Å above one and clearly further from the slab, so an upright one counts. Any other is called flat, and can be tilted, puckered or even three-dimensional. Either may be a saddle. One under which a bond of the slab has parted counts apart, as reacted. Reactions, alloying and defects weren't searched for. But for their difference, the energies are of the lower of flat and heaped, and a positive binding is a gain.", "known_errors": "This method missed our own marks against measurements. In r²SCAN+rVV10, dimers' binding on metals had a median error of 47% (0.09 eV; always guessing the measured median gives 34%), too strong in 6 of 14, with the right sign in 10 of 11 changes over 0.1 eV. Lone atoms' binding, nearly all on metals, had a median error of 26% (0.53 eV; always guessing the measured median gives 15%), too strong in 21 of 26, with the right sign in 48 of 62 changes over 0.1 eV. Whether the flat cluster of six is the lower gave the observed wetting in 50 of 59 pairs, and wrongly said 'wets' in 9 and 'does not wet' in 0, while guessing that metals alone are wetted gets 50. No nitride, silica or passivated face was among these. A search of twice the effort from another seed, on 25 random pairs of this sort, ended over 0.1 eV lower for 8 of 129 structures and as much higher for 1 (by at most 1.2 eV, or 11% of that one's binding against free atoms). It found 6 forms that the first hadn't, and missed 3. With a denser mesh (and a metal one layer thicker) or a wider sheet, the binding per atom of 12 clusters of four against free atoms moved by at most 0.09 eV (2%). Heaped less flat moved by at most 0.11 eV (10% of its mean size), but for one case whose new search missed the lowest heap, by 2.0 eV.", "doubts": ["Some of these results are doubtful; see the notes after them."], "note": "Its flat form's atoms differ in height by 2.2 Å, so that form isn't a level layer. Its heaped form reaches 1.8 Å deeper than the flat one, into the surface or a hollow of it, and so isn't a mound on top.", "energies_eV": {"heaped less flat, for the whole cluster (positive if flat is lower)": {"r²SCAN+rVV10": -2.18, "PBEsol": -1.99, "rev-vdW-DF2": -1.92, "HSE06+D3(BJ)": -2.44}, "binding per atom, against lone adatoms": {"r²SCAN+rVV10": 2.08, "PBEsol": 2.58, "rev-vdW-DF2": 2.23, "HSE06+D3(BJ)": 2.05}, "binding of the last atom, against a lone adatom": {"r²SCAN+rVV10": 2.46, "PBEsol": 3.15, "rev-vdW-DF2": 2.67}, "binding per atom, against free atoms": {"r²SCAN+rVV10": 2.32, "PBEsol": 2.6, "rev-vdW-DF2": 2.47, "HSE06+D3(BJ)": 2.44}, "binding against two clusters, of 4 and 2 atoms": {"r²SCAN+rVV10": 1.28, "PBEsol": 1.42, "rev-vdW-DF2": 1.14, "HSE06+D3(BJ)": 1.45}, "binding against two clusters, of 3 and 3 atoms": {"r²SCAN+rVV10": 2.6, "PBEsol": 3.13, "rev-vdW-DF2": 2.64}}, "agreement_on_the_sign": {"heaped less flat, for the whole cluster (positive if flat is lower)": "all 4 methods agree", "binding per atom, against lone adatoms": "all 4 methods agree"}, "structures_in_r²SCAN+rVV10": {"surface_cell_ang": [[12.86, 0.0], [-2.05, 12.69]], "flat": {"shape": "three-dimensional", "raised_atoms": 0, "distances_between_neighbours_ang": [2.66, 2.68, 2.69, 2.94, 2.94, 2.95, 2.95], "each_atom's_nearest_in_the_slab_ang": ["H 3.28", "H 3.38", "H 3.28", "H 3.33", "H 3.44", "H 3.24"], "heights_over_the_clean_slab's_highest_atom_but_H_ang": [1.53, 2.28, 2.17, 3.24, 3.75, 3.05], "largest_move_of_a_slab_atom_but_H_ang": 0.47, "bader_charge_e": 0.08, "atoms'_Hirshfeld_moments_muB": [-0.5, 0.5, -0.1, 0.0, 0.5, -0.4], "moment_of_the_cell_muB": 0.0, "highest_filled_and_lowest_empty_level_on_the_mesh_from_the_vacuum_eV": [-5.22, -3.86], "binding_within_the_cluster_lifted_off_and_frozen_eV": 11.2, "binding_of_that_frozen_cluster_to_the_slab_eV": 0.56, "distance_to_its_periodic_image_ang": 7.5, "atoms_from_its_middle_ang": ["Sb 0.77 -2.75 -1.14", "Sb -1.79 -2.52 -0.39", "Sb -1.18 0.36 -0.50", "Sb 1.16 -0.40 0.57", "Sb -0.75 2.82 1.08", "Sb 1.79 2.48 0.38"], "nearest_slab_atoms_ang": ["H 1.14 1.50 -2.64", "H -1.09 -4.91 -2.77", "H -1.18 2.73 -2.77", "H 3.54 0.05 -1.70", "H -3.16 -0.84 -2.99", "H -1.62 4.22 -1.93", "H -2.93 -2.45 -3.67", "H 1.73 3.72 -2.88", "H 3.46 -1.24 -2.90", "H -2.00 -5.94 -1.67"]}, "heaped": {"shape": "three-dimensional", "raised_atoms": 4, "distances_between_neighbours_ang": [2.84, 2.85, 2.86, 2.86, 2.86, 2.87, 2.9, 2.9, 2.91], "each_atom's_nearest_in_the_slab_ang": ["H 2.97, H 3.32", "H 2.93, H 3.21", "H 3.61", "H 3.51", "H 3.34", "H 3.14, H 3.18, H 3.31, H 3.39, H 3.42"], "heights_over_the_clean_slab's_highest_atom_but_H_ang": [1.88, 1.04, 3.16, 3.29, 1.91, -0.31], "largest_move_of_a_slab_atom_but_H_ang": 0.74, "bader_charge_e": 0.09, "atoms'_Hirshfeld_moments_muB": [0.0, 0.0, 0.0, 0.0, 0.0, 0.0], "moment_of_the_cell_muB": 0.0, "highest_filled_and_lowest_empty_level_on_the_mesh_from_the_vacuum_eV": [-5.28, -3.34], "binding_within_the_cluster_lifted_off_and_frozen_eV": 13.28, "binding_of_that_frozen_cluster_to_the_slab_eV": 0.65, "distance_to_its_periodic_image_ang": 9.0, "atoms_from_its_middle_ang": ["Sb -2.18 -0.23 0.05", "Sb 1.73 -1.10 -0.78", "Sb -0.07 -1.75 1.33", "Sb 1.50 0.64 1.46", "Sb -0.57 2.12 0.08", "Sb -0.41 0.32 -2.14"], "nearest_slab_atoms_ang": ["H 0.42 -2.93 -2.68", "H -1.76 -2.54 -1.76", "H 0.18 3.26 -3.07", "H 2.72 1.67 -2.06", "H -3.65 0.36 -2.87", "H 0.50 4.57 -1.92", "H -3.91 1.88 -2.01", "H -4.52 -1.53 -2.09"]}}, "states_in_HSE06+D3(BJ)": {"flat": {"moment_of_the_cell_muB": 0.0, "highest_filled_and_lowest_empty_level_on_the_mesh_from_the_vacuum_eV": [-5.37, -3.69]}, "heaped": {"moment_of_the_cell_muB": 0.0, "highest_filled_and_lowest_empty_level_on_the_mesh_from_the_vacuum_eV": [-5.48, -3.11]}, "clean slab": {"band_edges_from_the_vacuum_on_a_2x2_mesh_through_Gamma_eV": [-7.51, -0.78]}, "D3's_part_of_heaped_less_flat_which_can_jump_with_coordination_eV": -0.38}, "lone_adatom": {"binding_against_the_free_atom_eV": {"r²SCAN+rVV10": 0.24, "PBEsol": 0.02, "rev-vdW-DF2": 0.24, "HSE06+D3(BJ)": 0.38}, "in_r²SCAN+rVV10": {"each_atom's_nearest_in_the_slab_ang": ["H 3.01, H 3.09, H 3.15, H 3.41, H 3.41"], "heights_over_the_clean_slab's_highest_atom_but_H_ang": [-1.04], "largest_move_of_a_slab_atom_but_H_ang": 0.35, "bader_charge_e": 0.07, "atoms'_Hirshfeld_moments_muB": [2.6], "moment_of_the_cell_muB": 3.0, "highest_filled_and_lowest_empty_level_on_the_mesh_from_the_vacuum_eV": [-5.12, -2.84]}}, "free_atom's_unpaired_electrons": {"r²SCAN+rVV10": 3.0, "PBEsol": 3.0, "rev-vdW-DF2": 3.0, "HSE06+D3(BJ)": 3.0}, "clean_slab_in_r²SCAN+rVV10": {"band_edges_from_the_vacuum_on_a_2x2_mesh_through_Gamma_eV": [-6.86, -0.93]}, "other_runs": "Those of the lone adatom, the clean slab and the other references are in this pair's record of two atoms, and each smaller cluster's in its own.", "notes_on_the_results": {"doubts": ["The lone adatom lies 1.0 Å below the slab's highest atom but H, and so in the surface or a hollow of it.", "Under the flat cluster of 5, a slab atom over 4.5 Å away moved by 1.5 Å, so its energy may include a change of the surface itself.", "An atom of the heaped cluster of 5 lies 0.9 Å below the slab's highest atom but H, and so in the surface or a hollow of it.", "Under the heaped cluster, a slab atom over 4.5 Å away moved by 0.6 Å, so its energy may include a change of the surface itself.", "In r²SCAN+rVV10 the lone adatom has sunk into the surface, while 5 of the 6 atoms of the cluster that the energies use lie over 1.5 Å higher. So its bindings against lone adatoms include the cost of bringing those up, and don't say how atoms bind when they meet on top of the surface."]}, "run_times": ["relaxations with a learned potential, and not DFT, 5 runs (166 atoms): 1 to 40 s each on one shared H100.", "search for a cluster's structures on the learned potential PET-MAD-S v1.6.0 (166 atoms): 1,266 s on 8 vCPUs (AMD EPYC).", "search for a cluster's structures on the learned potential PET-OMat-S v1.0.0 (166 atoms): 1,758 s on 8 vCPUs (AMD EPYC).", "r²SCAN+rVV10 points of a first look at a cluster, in the DFT code, 11 runs (166 atoms): 12 to 22 s each on one H100.", "r²SCAN+rVV10 points of a first look at a cluster (first steps chosen on PET-OMat-S v1.0.0, corrected to them), in the DFT code, 11 runs (166 atoms): 18 to 35 s each on one H100.", "r²SCAN+rVV10 points of a first look at a cluster (first steps chosen on PET-MAD-S v1.6.0, corrected to them), in the DFT code, 11 runs (166 atoms): 20 to 48 s each on one H100.", "r²SCAN+rVV10 points that relax a cluster, in the DFT code, 6 runs (166 atoms): 11 to 15 s each on one H100.", "r²SCAN+rVV10 points that relax a cluster (first steps chosen on PET-MAD-S v1.6.0, corrected to them), in the DFT code (166 atoms): 20 s on one H100.", "r²SCAN+rVV10 points that relax a cluster (first steps chosen on PET-OMat-S v1.0.0, corrected to them), in the DFT code, 3 runs (166 atoms): 26 to 110 s each on one H100.", "r²SCAN+rVV10 points that relax a cluster, with the search for lower states, in the DFT code, 3 runs (166 atoms): 21 to 38 s each on one H100.", "r²SCAN+rVV10 points that relax a cluster, with the search for lower states (first steps chosen on PET-MAD-S v1.6.0, corrected to them), in the DFT code (166 atoms): 56 s on one H100.", "search for a cluster's structures at the lone adatom's depth, on the learned potential PET-MAD-S v1.6.0, 2 runs (166 atoms): 778 to 998 s each on 16 vCPUs (AMD EPYC).", "search for a cluster's structures at the lone adatom's depth, on the learned potential PET-OMat-S v1.0.0, 2 runs (166 atoms): 846 to 985 s each on 16 vCPUs (AMD EPYC).", "PBEsol points that relax a cluster, with the search for lower states (first steps chosen on PET-MAD-S v1.6.0, corrected to them), in the DFT code (166 atoms): 50 s on one H100.", "rev-vdW-DF2 points that relax a cluster, with the search for lower states (first steps chosen on PET-MAD-S v1.6.0, corrected to them), in the DFT code (166 atoms): 55 s on one H100.", "HSE06+D3(BJ) single point of a cluster on its slab, with the search for lower states, in the DFT code, 2 runs (166 atoms): 62 to 153 s each on one H100.", "r²SCAN+rVV10 single points of a cluster lifted off its slab, with the search for lower states, in the DFT code, 2 runs (6 atoms): 11 to 14 s each on one H100.", "PBEsol points that relax a cluster, with the search for lower states, in the DFT code (166 atoms): 29 s on one H100.", "rev-vdW-DF2 points that relax a cluster, with the search for lower states, in the DFT code (166 atoms): 23 s on one H100."]}